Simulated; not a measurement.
{"formula": "Sc3Rh2Si4", "space_group": "Pnma", "property": "plasma frequency and Fermi velocity", "method": {"name": "r²SCAN", "program": "The DFT code and BoltzTraP2 26.3.1", "known_error": "In our tests on 28 metals, its plasma frequencies missed the measured ones by 13% in the median and were mostly too high, most of all in the magnets Fe and FeSn, at 1.7 and 2.6 times the measured."}, "notes": ["BoltzTraP2 interpolated the bands from 452 irreducible k-points. The sums over the Fermi surface are at 300 K, without spin–orbit coupling. The plasma frequency is Drude's, unscreened. All electrons are taken to have one mean free path λ, which isn't calculated. Correlations that make electrons heavier are left out."], "caution": "The crystal's structure or ground state is in some doubt; see the notes after the results.", "values": {"plasma_frequency_eV": 1.98, "rms_fermi_velocity_1e5_m_per_s": 2.41, "resistivity_times_mean_free_path_1e-16_ohm_m2": 34.0, "lowest_plasma_frequency_eV": 1.33, "highest_plasma_frequency_eV": 2.79, "resistivity_times_mean_free_path_along_best_axis_1e-16_ohm_m2": 19.2, "resistivity_times_mean_free_path_along_worst_axis_1e-16_ohm_m2": 59.9}, "structure": {"cell": {"a": 11.73, "b": 4.017, "c": 12.437}, "sites": [["Sc", "4c", 0.0179, 0.25, 0.1889], ["Sc", "4c", 0.2415, 0.25, 0.3461], ["Sc", "4c", 0.2996, 0.25, 0.0815], ["Rh", "4c", 0.4107, 0.25, 0.5236], ["Rh", "4c", 0.4492, 0.25, 0.8661], ["Si", "4c", 0.0607, 0.25, 0.4724], ["Si", "4c", 0.1095, 0.25, 0.9294], ["Si", "4c", 0.1252, 0.25, 0.7337], ["Si", "4c", 0.3259, 0.25, 0.699]], "relaxed_in": "r²SCAN", "starting_structure": "a guess, made by putting other elements into another crystal's structure, and relaxing or resizing it with learned potentials"}, "ground_state": {"method": "r²SCAN", "program": "dft", "energy_above_hull_meV_per_atom": 0, "magnetic_order": "none"}, "notes_on_the_results": {"notes": ["The plasma frequency is 2.79 eV along b, 1.50 along c and 1.33 along a, with a root mean square of 1.98. On their own k-mesh, these sums have 0.42 states per eV and atom at the Fermi level.", "The resistivity times λ is 19.2 × 10⁻¹⁶ Ω m² along b, 51.4 along c and 59.9 along a, with a harmonic mean of 34.0.", "The remaining notes are on the crystal's structure and ground state.", "Learned potentials relaxed some other structures of this formula and put them higher, and DFT didn't calculate them, so one may still be lower."]}, "run_times": {"this_property": ["r²SCAN single point with band energies, 7 runs (36 atoms, 90 k-points): from 21 s (bands at 32 k-points) to 1.9 min (bands at 320 k-points) on 16 vCPUs, summing to 8.0 min.", "BoltzTraP2, band interpolation and Boltzmann transport, 4 runs (36 atoms, 16 bands): from 3 s (32 irreducible k-points) to 5 s (189 irreducible k-points) on 4 vCPUs (AMD EPYC), summing to 15 s.", "Together these used 2.1 vCPU-hours."]}}